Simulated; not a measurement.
{"material": "R-3m KLaO₂(0001) on P2₁/c La₂SiO₅(10-1)", "family": "junctions of semiconductors and insulators", "design": {"substrate": "La2SiO5", "film": "KLaO2", "fit": 1}, "method": "One abrupt interface between two stoichiometric slabs in vacuum, at 0 K, with the film strained to the substrate. Indices are on the axes of each space group's standard setting. Each crystal was relaxed beforehand in r²SCAN+rVV10 in VASP. The learned potential PET-MAD ranked its faces and endings, and with D3 chose the arrangement, and but for magnetic metals and some other magnets set the film's thinning and inner displacements and each slab's far face, which DFT holds as they are. r²SCAN+rVV10 in our DFT code (PAW, 480 eV, dipole correction) relaxed up to 6 Å on each side of the interface, and the same atoms of each slab alone, for up to three pairs of endings. The values are those of the pair with the highest work of separation less the cost of its two cuts, which is the potential's less what the bare slabs gain in DFT. Band edges are those of the unstrained bulk crystals in HSE06, plus any spin–orbit shift from r²SCAN in VASP, lined up by the atoms' potentials in each slab's middle, and followed to the interface along any field there.", "check_against_measurements": {"summary": "The valence offsets were compared with published measurements on 103 pairs, whatever face was measured, and the conduction offsets on 40, many of them derived from measured gaps. They were 0.91 and 0.93 eV off (root mean square). Half of the valence offsets were within 0.38 eV, but 19 missed by over 1 eV, and the worst by 3.9 eV. Sorted afterwards, those with a face that is said to be made neutral by a partly filled plane, or with a warning of a field, did no better than predicting no change, and those with a gap of over 6 eV were about 1.2 eV off. The work and the dipole are unchecked. About a fifth of the library was added after this comparison: most of its magnets, ordered alloys and semimetals, every crystal of over 24 atoms, and those with Pr, Nd or a noble gas.", "properties": {"valence offset": {"bar": "missed, with a mean error in a change of 0.92 eV, against a bar of 0.35 and 1.76 for predicting no change", "least_change_taken_as_resolved": "0.95 eV"}, "conduction offset": {"bar": "missed, with a mean error in a change of 0.70 eV, against a bar of 0.35 and 1.42 for predicting no change", "least_change_taken_as_resolved": "0.95 eV"}}}, "known_limit": "Our DFT code often warns that a k-mesh, which is shifted off Γ, lacks the crystal's symmetry. For 107 bulk crystals with that warning, the HSE06 gaps were within 0.1 eV of VASP's. Its effect on the slabs is untested.", "warnings": ["Only those faces of La₂SiO₅ that have small cells were tried, so it may have one of lower energy.", "Nothing tests how far the two crystals would react in time, or whether this interface could be grown. Other faces, endings or oxygen contents can give very different values."], "caution": "Some of these results are doubtful; see the notes after them.", "substrate": {"formula": "La2SiO5", "space_group": "P2_1/c", "lattice_lengths_A": [9.279, 7.502, 7.012], "face": "(10-1)", "cells_in_the_ending": 1, "outer_planes_before_relaxing": "O₂, O₃ at 0.4 Å, La₂Si at 1.0 Å, La₂Si at 1.3 Å", "on_the_relaxed_bare_face": "each element's outermost atom lies at a depth of 0.0 Å for O, 0.9 Å for La and 1.0 Å for Si", "hse06_gap_eV": 6.24, "r2scan_rvv10_gap_without_spin_orbit_coupling_eV": 5.07, "spin_orbit_coupling_included": true, "bare_ionisation_energy_eV": 6.96, "bare_electron_affinity_eV": 0.72}, "film": {"formula": "KLaO2", "space_group": "R-3m", "lattice_lengths_A": [3.703, 3.703, 18.497], "face": "(0001)", "cells_in_the_ending": 2, "outer_planes_before_relaxing": "K, O₂ at 1.9 Å", "on_the_relaxed_bare_face": "each element's outermost atom lies at a depth of 0.0 Å for K, 1.5 Å for O and 2.6 Å for La", "note": "The lattice lengths are the unstrained crystal's, and the bare levels the strained film's.", "hse06_gap_eV": 5.13, "r2scan_rvv10_gap_without_spin_orbit_coupling_eV": 4.18, "spin_orbit_coupling_included": true, "bare_ionisation_energy_eV": 2.62, "bare_electron_affinity_eV": -2.51}, "fit": "12 cells of KLaO₂(0001) on 2 of La₂SiO₅(10-1), with [11-20] along [010], in 145.3 Å² and 336 atoms; the film is strained by +1.3% and +0.6% in the plane and −0.6% along its normal", "values": {"valence_offset_eV": 3.88, "conduction_offset_eV": 2.77, "work_of_separation_J_per_m2": 0.21, "shortest_distance_across_A": 2.67, "interface_dipole_eV": -0.46, "alignment": "staggered (type II), with the lower conduction edge in La₂SiO₅ and the higher valence edge in KLaO₂"}, "standard_errors": {}, "definitions": {"valence_offset_eV": "The film's valence edge less the substrate's.", "conduction_offset_eV": "The film's conduction edge less the substrate's.", "work_of_separation_J_per_m2": "The energy to part the interface into two relaxed slabs, with the film still strained.", "shortest_distance_across_A": "The shortest distance between an atom of the substrate and one of the film.", "interface_dipole_eV": "How far joining raises the film's levels against the substrate's, from where a common vacuum level puts them."}, "search": ["the learned potential PET-MAD, with D3's dispersion, relaxed 32 placings, and has a work of separation of 0.38 J/m² for this one", "La₂SiO₅ ends, before relaxing and in one cell of its face, in O₂, O₃ at 0.4 Å, La₂Si at 1.0 Å, La₂Si at 1.3 Å", "KLaO₂(0001) is made neutral by a partly filled outer plane, and ends, before relaxing and in 2 cells of its face, in K, O₂ at 1.9 Å"], "other_endings": [], "bonding": "shortest distance across 2.67 Å (K–O, the film's atom first); contacts within 1.17 times their covalent radii and 0.7 Å of both atoms' shortest: K–O 3.4 per nm² at 2.67–2.99 Å, K–La 0.7 per nm² at 3.52 Å, K–Si 0.7 per nm² at 3.61 Å", "structure": {"cell_A": [[7.502, 0.0, 0.0], [0.0, 19.363, 0.0], [0.0, 0.0, 51.2]], "symbols": "O O O O O La La Si Si La La O O O O O O O O O O La La Si Si La La O O O O O O O O O O La La Si Si La La O O O O O O O O O O La La Si Si La La O O O O O O O O O O La La Si Si La La O O O O O O O O O O La La Si Si La La O O O O O O O O O O La La Si Si La La O O O O O O O O O O La La Si Si La La O O O O O O O O O O La La Si Si La La O O O O O O O O O O La La Si Si La La O O O O O O O O O O La La Si Si La La O O O O O O O O O O La La Si Si La La O O O O O K O O La La O O K K O O La La O O K K O O La La O O K K O O La La O O K K O O La La O O K K O O La La O O K K O O La La O O K K O O La La O O K K O O La La O O K K O O La La O O K K O O La La O O K K O O La La O O K K O O La La O O K K O O La La O O K K O O La La O O K K O O La La O O K K O O La La O O K K O O La La O O K", "substrate_atoms": 192, "positions_from_the_learned_potential_A": [[0.63, 5.78, 6.52], [3.93, 2.33, 6.79], [2.77, 9.48, 6.95], [5.67, 4.46, 7.07], [6.58, 9.47, 7.17], [2.7, 4.43, 7.36], [0.91, 8.07, 7.44], [6.99, 5.23, 7.56], [3.11, 1.22, 7.65], [4.74, 8.19, 7.85], [6.19, 2.09, 7.84], [2.89, 6.65, 8.14], [1.83, 2.0, 8.26], [6.57, 6.59, 8.41], [0.35, 4.16, 8.47], [4.26, 0.77, 8.77], [3.22, 4.27, 9.64], [7.19, 0.87, 9.94], [0.99, 8.15, 9.94], [5.61, 2.99, 10.11], [4.7, 7.98, 10.2], [1.1, 2.95, 10.45], [2.81, 6.58, 10.58], [4.33, 3.73, 10.73], [0.56, 9.49, 10.8], [6.57, 6.62, 10.94], [4.9, 0.58, 11.08], [0.97, 5.25, 11.35], [1.84, 0.55, 11.44], [4.74, 5.08, 11.57], [3.47, 2.67, 11.64], [6.97, 8.92, 11.89], [0.53, 2.81, 12.83], [4.03, 9.06, 13.09], [2.76, 6.65, 13.16], [5.65, 1.49, 13.3], [6.55, 6.49, 13.38], [2.6, 1.5, 13.67], [0.94, 5.1, 13.78], [6.92, 2.26, 13.91], [3.17, 8.0, 14.0], [4.69, 5.16, 14.13], [6.35, 8.77, 14.24], [2.8, 3.77, 14.53], [1.89, 8.77, 14.61], [6.51, 3.61, 14.75], [0.28, 1.21, 14.82], [4.28, 7.45, 15.08], [3.22, 1.35, 16.02], [7.22, 7.59, 16.27], [0.99, 5.19, 16.34], [5.61, 0.03, 16.48], [4.7, 5.03, 16.56], [1.15, 0.03, 16.85], [2.82, 3.64, 16.96], [4.34, 0.79, 17.1], [0.58, 6.54, 17.18], [6.57, 3.7, 17.32], [4.91, 7.3, 17.43], [0.95, 2.31, 17.72], [1.86, 7.31, 17.8], [4.74, 2.14, 17.93], [3.47, 9.42, 18.0], [6.97, 5.98, 18.26], [0.53, 9.56, 19.2], [4.03, 6.1, 19.53], [2.81, 3.69, 19.62], [5.67, 8.24, 19.72], [6.56, 3.57, 19.8], [2.61, 8.21, 20.0], [0.95, 2.16, 20.12], [6.96, 8.99, 20.3], [3.18, 5.05, 20.44], [4.71, 2.24, 20.5], [6.4, 5.83, 20.65], [2.85, 0.78, 20.9], [1.88, 5.76, 21.05], [6.5, 0.64, 21.12], [0.33, 7.94, 21.2], [4.3, 4.54, 21.55], [3.22, 8.03, 22.37], [7.18, 4.63, 22.81], [0.94, 2.19, 22.64], [5.63, 6.78, 22.92], [4.65, 2.16, 23.03], [1.3, 6.69, 23.28], [2.82, 0.6, 23.21], [4.36, 7.57, 23.5], [0.57, 3.49, 23.59], [6.62, 0.64, 23.56], [4.76, 4.35, 23.81], [0.92, 8.98, 24.08], [1.95, 4.17, 24.09], [4.73, 9.0, 24.21], [3.52, 6.52, 24.41], [7.03, 2.84, 24.68], [0.63, 15.47, 6.52], [3.93, 12.01, 6.79], [2.77, 19.16, 6.95], [5.67, 14.14, 7.07], [6.58, 19.15, 7.17], [2.7, 14.11, 7.36], [0.91, 17.75, 7.44], [6.99, 14.91, 7.56], [3.11, 10.9, 7.65], [4.74, 17.87, 7.85], [6.19, 11.77, 7.84], [2.89, 16.33, 8.14], [1.83, 11.68, 8.26], [6.57, 16.27, 8.41], [0.35, 13.84, 8.47], [4.26, 10.45, 8.77], [3.22, 13.95, 9.64], [7.19, 10.56, 9.94], [0.99, 17.84, 9.94], [5.61, 12.68, 10.11], [4.7, 17.66, 10.2], [1.1, 12.64, 10.45], [2.81, 16.26, 10.58], [4.33, 13.41, 10.73], [0.56, 19.17, 10.8], [6.57, 16.3, 10.94], [4.9, 10.26, 11.08], [0.97, 14.93, 11.35], [1.84, 10.23, 11.44], [4.74, 14.76, 11.57], [3.47, 12.35, 11.64], [6.97, 18.6, 11.89], [0.53, 12.5, 12.83], [4.03, 18.74, 13.09], [2.76, 16.34, 13.16], [5.65, 11.17, 13.3], [6.55, 16.17, 13.38], [2.6, 11.18, 13.67], [0.94, 14.78, 13.78], [6.92, 11.94, 13.91], [3.17, 17.69, 14.0], [4.69, 14.84, 14.13], [6.35, 18.45, 14.24], [2.8, 13.45, 14.53], [1.89, 18.45, 14.61], [6.51, 13.29, 14.75], [0.28, 10.89, 14.82], [4.28, 17.13, 15.08], [3.22, 11.03, 16.02], [7.22, 17.27, 16.27], [0.99, 14.87, 16.34], [5.61, 9.71, 16.48], [4.7, 14.71, 16.56], [1.15, 9.71, 16.85], [2.82, 13.32, 16.96], [4.34, 10.48, 17.1], [0.58, 16.22, 17.18], [6.57, 13.38, 17.32], [4.91, 16.98, 17.43], [0.95, 11.99, 17.72], [1.86, 16.99, 17.8], [4.74, 11.83, 17.93], [3.47, 19.1, 18.0], [6.97, 15.67, 18.26], [0.53, 19.24, 19.2], [4.02, 15.77, 19.47], [2.79, 13.36, 19.56], [5.66, 17.9, 19.69], [6.54, 13.22, 19.77], [2.62, 17.9, 19.99], [0.93, 11.86, 20.12], [6.94, 18.66, 20.28], [3.17, 14.72, 20.37], [4.69, 11.87, 20.44], [6.39, 15.52, 20.61], [2.79, 10.48, 20.92], [1.88, 15.45, 21.0], [6.54, 10.33, 21.16], [0.32, 17.62, 21.17], [4.29, 14.19, 21.45], [3.26, 17.65, 22.36], [7.18, 14.31, 22.62], [0.95, 11.91, 22.75], [5.69, 16.46, 22.91], [4.61, 11.78, 22.94], [1.3, 16.41, 23.21], [2.76, 10.31, 23.22], [4.4, 17.22, 23.51], [0.5, 13.26, 23.58], [6.59, 10.43, 23.61], [4.85, 14.0, 23.66], [0.97, 18.67, 23.94], [1.78, 14.05, 24.17], [4.75, 18.66, 24.18], [3.61, 16.1, 24.4], [6.81, 12.72, 24.57], [5.79, 9.03, 44.68], [5.79, 10.93, 42.94], [0.16, 7.9, 43.13], [5.78, 6.69, 42.0], [0.16, 9.94, 41.77], [5.78, 8.8, 40.65], [0.16, 12.15, 40.72], [0.16, 7.78, 38.82], [5.78, 11.0, 38.82], [0.16, 9.93, 36.94], [5.78, 6.7, 36.94], [0.16, 12.08, 35.76], [5.78, 8.85, 35.76], [0.16, 7.78, 34.58], [5.78, 11.01, 34.58], [5.78, 6.7, 32.69], [0.16, 9.93, 32.69], [5.79, 8.91, 30.91], [0.16, 5.57, 30.86], [5.79, 11.02, 29.49], [0.16, 7.78, 29.77], [5.78, 6.75, 28.66], [0.16, 9.78, 28.42], [5.75, 8.48, 26.8], [5.79, 15.48, 44.68], [5.79, 17.39, 42.94], [0.16, 14.36, 43.13], [5.78, 13.14, 42.0], [0.16, 16.4, 41.77], [5.78, 15.26, 40.65], [0.16, 18.6, 40.72], [0.16, 14.23, 38.82], [5.78, 17.46, 38.82], [0.16, 16.38, 36.94], [5.78, 13.16, 36.94], [0.16, 18.54, 35.76], [5.78, 15.31, 35.76], [0.16, 14.23, 34.58], [5.78, 17.46, 34.58], [5.78, 13.16, 32.69], [0.16, 16.38, 32.69], [5.8, 15.35, 30.94], [0.17, 12.0, 30.81], [5.78, 17.48, 29.59], [0.17, 14.22, 29.76], [5.79, 13.26, 28.64], [0.17, 16.27, 28.46], [5.85, 15.28, 26.88], [5.79, 2.57, 44.68], [5.79, 4.48, 42.94], [0.16, 1.45, 43.13], [5.78, 0.23, 42.0], [0.16, 3.49, 41.77], [5.78, 2.35, 40.65], [0.16, 5.7, 40.72], [0.16, 1.32, 38.82], [5.78, 4.55, 38.82], [0.16, 3.48, 36.94], [5.78, 0.25, 36.94], [0.16, 5.63, 35.76], [5.78, 2.4, 35.76], [0.16, 1.32, 34.58], [5.78, 4.55, 34.58], [5.78, 0.25, 32.69], [0.16, 3.47, 32.69], [5.76, 2.45, 30.91], [0.17, 18.48, 30.86], [5.78, 4.57, 29.55], [0.16, 1.31, 29.79], [5.79, 0.31, 28.66], [0.14, 3.38, 28.51], [5.81, 2.18, 26.93], [2.04, 9.03, 44.68], [2.04, 10.93, 42.94], [3.91, 7.9, 43.13], [2.03, 6.69, 42.0], [3.91, 9.94, 41.77], [2.03, 8.8, 40.65], [3.91, 12.15, 40.72], [3.91, 7.78, 38.82], [2.03, 11.0, 38.82], [3.91, 9.93, 36.94], [2.03, 6.7, 36.94], [3.91, 12.08, 35.76], [2.03, 8.85, 35.76], [3.91, 7.78, 34.58], [2.03, 11.01, 34.58], [2.03, 6.7, 32.69], [3.91, 9.93, 32.69], [2.03, 8.9, 30.92], [3.9, 5.56, 30.86], [2.04, 11.02, 29.51], [3.9, 7.78, 29.78], [2.04, 6.76, 28.66], [3.92, 9.78, 28.42], [2.07, 8.6, 26.78], [2.04, 15.48, 44.68], [2.04, 17.39, 42.94], [3.91, 14.36, 43.13], [2.03, 13.14, 42.0], [3.91, 16.4, 41.77], [2.03, 15.26, 40.65], [3.91, 18.6, 40.72], [3.91, 14.23, 38.82], [2.03, 17.46, 38.82], [3.91, 16.38, 36.94], [2.03, 13.16, 36.94], [3.91, 18.54, 35.76], [2.03, 15.31, 35.76], [3.91, 14.23, 34.58], [2.03, 17.46, 34.58], [2.03, 13.16, 32.69], [3.91, 16.38, 32.69], [2.04, 15.36, 30.92], [3.92, 12.0, 30.82], [2.03, 17.48, 29.52], [3.92, 14.22, 29.78], [2.05, 13.22, 28.64], [3.94, 16.27, 28.49], [2.12, 15.09, 26.78], [2.04, 2.57, 44.68], [2.04, 4.48, 42.94], [3.91, 1.45, 43.13], [2.03, 0.23, 42.0], [3.91, 3.49, 41.77], [2.03, 2.35, 40.65], [3.91, 5.7, 40.72], [3.91, 1.32, 38.82], [2.03, 4.55, 38.82], [3.91, 3.48, 36.94], [2.03, 0.25, 36.94], [3.91, 5.63, 35.76], [2.03, 2.4, 35.76], [3.91, 1.32, 34.58], [2.03, 4.55, 34.58], [2.03, 0.25, 32.69], [3.91, 3.47, 32.69], [2.05, 2.46, 30.92], [3.9, 18.5, 30.83], [2.03, 4.59, 29.58], [3.89, 1.32, 29.72], [2.02, 0.35, 28.63], [3.91, 3.4, 28.32], [1.87, 2.5, 26.8]], "relaxed_positions_A": [[0.63, 5.78, 6.52], [3.93, 2.33, 6.79], [2.77, 9.48, 6.95], [5.67, 4.46, 7.07], [6.58, 9.47, 7.17], [2.7, 4.43, 7.36], [0.91, 8.07, 7.44], [6.99, 5.23, 7.56], [3.11, 1.22, 7.65], [4.74, 8.19, 7.85], [6.19, 2.09, 7.84], [2.89, 6.65, 8.14], [1.83, 2.0, 8.26], [6.57, 6.59, 8.41], [0.35, 4.16, 8.47], [4.26, 0.77, 8.77], [3.22, 4.27, 9.64], [7.19, 0.87, 9.94], [0.99, 8.15, 9.94], [5.61, 2.99, 10.11], [4.7, 7.98, 10.2], [1.1, 2.95, 10.45], [2.81, 6.58, 10.58], [4.33, 3.73, 10.73], [0.56, 9.49, 10.8], [6.57, 6.62, 10.94], [4.9, 0.58, 11.08], [0.97, 5.25, 11.35], [1.84, 0.55, 11.44], [4.74, 5.08, 11.57], [3.47, 2.67, 11.64], [6.97, 8.92, 11.89], [0.53, 2.81, 12.83], [4.03, 9.06, 13.09], [2.76, 6.65, 13.16], [5.65, 1.49, 13.3], [6.55, 6.49, 13.38], [2.6, 1.5, 13.67], [0.94, 5.1, 13.78], [6.92, 2.26, 13.91], [3.17, 8.0, 14.0], [4.69, 5.16, 14.13], [6.35, 8.77, 14.24], [2.8, 3.77, 14.53], [1.89, 8.77, 14.61], [6.51, 3.61, 14.75], [0.28, 1.21, 14.82], [4.28, 7.45, 15.08], [3.22, 1.35, 16.02], [7.22, 7.59, 16.27], [0.99, 5.19, 16.34], [5.61, 0.03, 16.48], [4.7, 5.03, 16.56], [1.15, 0.03, 16.85], [2.82, 3.64, 16.96], [4.34, 0.79, 17.1], [0.58, 6.54, 17.18], [6.57, 3.7, 17.32], [4.91, 7.3, 17.43], [0.95, 2.31, 17.72], [1.86, 7.31, 17.8], [4.74, 2.14, 17.93], [3.47, 9.42, 18.0], [6.97, 5.98, 18.26], [0.53, 9.56, 19.2], [4.03, 6.11, 19.47], [2.79, 3.7, 19.56], [5.65, 8.25, 19.69], [6.57, 3.54, 19.77], [2.59, 8.21, 20.02], [0.95, 2.15, 20.15], [6.94, 8.99, 20.3], [3.18, 5.06, 20.39], [4.71, 2.24, 20.53], [6.4, 5.83, 20.66], [2.85, 0.79, 20.9], [1.9, 5.8, 21.0], [6.51, 0.63, 21.15], [0.33, 7.91, 21.16], [4.3, 4.54, 21.49], [3.27, 8.04, 22.32], [7.22, 4.65, 22.7], [0.98, 2.2, 22.63], [5.68, 6.76, 22.88], [4.64, 2.16, 23.01], [1.32, 6.69, 23.27], [2.83, 0.58, 23.24], [4.4, 7.57, 23.44], [0.6, 3.53, 23.53], [6.64, 0.69, 23.64], [4.75, 4.39, 23.8], [0.94, 8.99, 23.98], [1.96, 4.24, 24.02], [4.77, 8.99, 24.16], [3.55, 6.51, 24.32], [7.02, 2.92, 24.6], [0.63, 15.47, 6.52], [3.93, 12.01, 6.79], [2.77, 19.16, 6.95], [5.67, 14.14, 7.07], [6.58, 19.15, 7.17], [2.7, 14.11, 7.36], [0.91, 17.75, 7.44], [6.99, 14.91, 7.56], [3.11, 10.9, 7.65], [4.74, 17.87, 7.85], [6.19, 11.77, 7.84], [2.89, 16.33, 8.14], [1.83, 11.68, 8.26], [6.57, 16.27, 8.41], [0.35, 13.84, 8.47], [4.26, 10.45, 8.77], [3.22, 13.95, 9.64], [7.19, 10.56, 9.94], [0.99, 17.84, 9.94], [5.61, 12.68, 10.11], [4.7, 17.66, 10.2], [1.1, 12.64, 10.45], [2.81, 16.26, 10.58], [4.33, 13.41, 10.73], [0.56, 19.17, 10.8], [6.57, 16.3, 10.94], [4.9, 10.26, 11.08], [0.97, 14.93, 11.35], [1.84, 10.23, 11.44], [4.74, 14.76, 11.57], [3.47, 12.35, 11.64], [6.97, 18.6, 11.89], [0.53, 12.5, 12.83], [4.03, 18.74, 13.09], [2.76, 16.34, 13.16], [5.65, 11.17, 13.3], [6.55, 16.17, 13.38], [2.6, 11.18, 13.67], [0.94, 14.78, 13.78], [6.92, 11.94, 13.91], [3.17, 17.69, 14.0], [4.69, 14.84, 14.13], [6.35, 18.45, 14.24], [2.8, 13.45, 14.53], [1.89, 18.45, 14.61], [6.51, 13.29, 14.75], [0.28, 10.89, 14.82], [4.28, 17.13, 15.08], [3.22, 11.03, 16.02], [7.22, 17.27, 16.27], [0.99, 14.87, 16.34], [5.61, 9.71, 16.48], [4.7, 14.71, 16.56], [1.15, 9.71, 16.85], [2.82, 13.32, 16.96], [4.34, 10.48, 17.1], [0.58, 16.22, 17.18], [6.57, 13.38, 17.32], [4.91, 16.98, 17.43], [0.95, 11.99, 17.72], [1.86, 16.99, 17.8], [4.74, 11.83, 17.93], [3.47, 19.1, 18.0], [6.97, 15.67, 18.26], [0.53, 19.24, 19.2], [4.03, 15.77, 19.44], [2.78, 13.37, 19.54], [5.64, 17.92, 19.66], [6.54, 13.2, 19.73], [2.61, 17.89, 20.01], [0.93, 11.85, 20.16], [6.93, 18.66, 20.28], [3.17, 14.73, 20.35], [4.7, 11.88, 20.5], [6.38, 15.52, 20.63], [2.8, 10.49, 20.91], [1.89, 15.48, 20.96], [6.54, 10.32, 21.19], [0.31, 17.58, 21.12], [4.29, 14.19, 21.44], [3.3, 17.65, 22.32], [7.19, 14.29, 22.54], [0.98, 11.9, 22.74], [5.73, 16.42, 22.9], [4.63, 11.79, 22.95], [1.32, 16.41, 23.21], [2.79, 10.29, 23.25], [4.43, 17.21, 23.47], [0.52, 13.28, 23.53], [6.61, 10.47, 23.72], [4.83, 14.02, 23.71], [0.97, 18.68, 23.83], [1.79, 14.1, 24.08], [4.78, 18.66, 24.12], [3.61, 16.12, 24.35], [6.83, 12.77, 24.54], [5.77, 9.09, 44.59], [5.77, 11.0, 42.84], [0.14, 7.97, 43.04], [5.76, 6.75, 41.91], [0.13, 10.01, 41.68], [5.76, 8.87, 40.56], [0.14, 12.22, 40.63], [0.13, 7.84, 38.73], [5.76, 11.07, 38.73], [0.14, 10.0, 36.85], [5.76, 6.77, 36.85], [0.13, 12.15, 35.66], [5.76, 8.92, 35.66], [0.13, 7.84, 34.48], [5.76, 11.07, 34.48], [5.76, 6.77, 32.6], [0.13, 10.0, 32.6], [5.76, 9.0, 30.74], [0.13, 5.63, 30.72], [5.76, 11.09, 29.35], [0.13, 7.84, 29.66], [5.75, 6.81, 28.52], [0.12, 9.81, 28.19], [5.71, 8.56, 26.77], [5.77, 15.55, 44.59], [5.77, 17.45, 42.84], [0.14, 14.42, 43.04], [5.76, 13.21, 41.91], [0.13, 16.46, 41.68], [5.76, 15.32, 40.56], [0.14, 18.67, 40.63], [0.13, 14.3, 38.73], [5.76, 17.53, 38.73], [0.14, 16.45, 36.85], [5.76, 13.22, 36.85], [0.13, 18.6, 35.66], [5.76, 15.37, 35.66], [0.13, 14.3, 34.48], [5.76, 17.53, 34.48], [5.76, 13.22, 32.6], [0.13, 16.45, 32.6], [5.78, 15.42, 30.78], [0.13, 12.05, 30.62], [5.76, 17.54, 29.47], [0.14, 14.28, 29.63], [5.74, 13.34, 28.43], [0.15, 16.31, 28.25], [5.79, 15.36, 26.82], [5.77, 2.64, 44.59], [5.77, 4.54, 42.84], [0.14, 1.52, 43.04], [5.76, 0.3, 41.91], [0.13, 3.55, 41.68], [5.76, 2.41, 40.56], [0.14, 5.76, 40.63], [0.13, 1.39, 38.73], [5.76, 4.62, 38.73], [0.14, 3.54, 36.85], [5.76, 0.31, 36.85], [0.13, 5.69, 35.66], [5.76, 2.47, 35.66], [0.13, 1.39, 34.48], [5.76, 4.62, 34.48], [5.76, 0.31, 32.6], [0.13, 3.54, 32.6], [5.74, 2.51, 30.78], [0.15, 18.51, 30.7], [5.76, 4.63, 29.47], [0.14, 1.37, 29.71], [5.78, 0.38, 28.52], [0.11, 3.43, 28.37], [5.8, 2.29, 26.9], [2.01, 9.09, 44.59], [2.02, 11.0, 42.84], [3.89, 7.97, 43.04], [2.01, 6.75, 41.91], [3.89, 10.01, 41.68], [2.01, 8.87, 40.56], [3.89, 12.22, 40.63], [3.89, 7.84, 38.73], [2.01, 11.07, 38.73], [3.89, 10.0, 36.85], [2.01, 6.77, 36.85], [3.89, 12.15, 35.66], [2.01, 8.92, 35.66], [3.88, 7.84, 34.48], [2.01, 11.07, 34.48], [2.01, 6.77, 32.6], [3.89, 10.0, 32.6], [2.01, 8.99, 30.76], [3.87, 5.63, 30.72], [2.01, 11.08, 29.37], [3.88, 7.84, 29.68], [2.0, 6.83, 28.52], [3.88, 9.82, 28.22], [2.04, 8.61, 26.73], [2.01, 15.55, 44.59], [2.02, 17.45, 42.84], [3.89, 14.42, 43.04], [2.01, 13.21, 41.91], [3.89, 16.46, 41.68], [2.01, 15.32, 40.56], [3.89, 18.67, 40.63], [3.89, 14.3, 38.73], [2.01, 17.53, 38.73], [3.89, 16.45, 36.85], [2.01, 13.22, 36.85], [3.89, 18.6, 35.66], [2.01, 15.37, 35.66], [3.88, 14.3, 34.48], [2.01, 17.53, 34.48], [2.01, 13.22, 32.6], [3.89, 16.45, 32.6], [2.0, 15.43, 30.75], [3.89, 12.04, 30.64], [2.01, 17.54, 29.38], [3.89, 14.28, 29.67], [2.03, 13.29, 28.48], [3.91, 16.31, 28.33], [2.09, 15.14, 26.73], [2.01, 2.64, 44.59], [2.02, 4.54, 42.84], [3.89, 1.52, 43.04], [2.01, 0.3, 41.91], [3.89, 3.55, 41.68], [2.01, 2.41, 40.56], [3.89, 5.76, 40.63], [3.89, 1.39, 38.73], [2.01, 4.62, 38.73], [3.89, 3.54, 36.85], [2.01, 0.31, 36.85], [3.89, 5.69, 35.66], [2.01, 2.47, 35.66], [3.88, 1.39, 34.48], [2.01, 4.62, 34.48], [2.01, 0.31, 32.6], [3.89, 3.54, 32.6], [2.03, 2.52, 30.78], [3.88, 18.54, 30.67], [2.0, 4.65, 29.46], [3.87, 1.37, 29.63], [1.99, 0.44, 28.45], [3.88, 3.42, 28.22], [1.86, 2.5, 26.76]], "largest_force_eV_per_A": 0.031}, "notes_on_the_results": {"warnings": ["Alone, the slab of KLaO₂ has states deep in its gap, as a face that isn't fully reconstructed does. Its bare levels, the dipole and the work may therefore be far from a real surface's, and so may the line-up where the crystals hardly bond."]}, "run_times": ["structure search with the learned potential PET-MAD and D3 (336 atoms): 778 s on 16 vCPUs (AMD EPYC).", "r²SCAN+rVV10 potentials and edges of a bulk crystal in our DFT code, 2 runs (4 to 32 atoms): 4 to 19 s each on 16 vCPUs (AMD EPYC, Intel Xeon).", "HSE06 band edges of a bulk crystal in our DFT code (32 atoms): 12 s on 60 vCPUs (AMD EPYC).", "HSE06 band edges of a bulk crystal in our DFT code (4 atoms): 6 s on 16 vCPUs (AMD EPYC).", "r²SCAN+rVV10 relaxation of a slab in our DFT code (336 atoms): 1,765 s on 60 vCPUs (Intel Xeon).", "r²SCAN+rVV10 single point of a slab in our DFT code (336 atoms): 570 s on 60 vCPUs (Intel Xeon).", "r²SCAN+rVV10 relaxation of a slab in our DFT code, 2 runs (144 to 192 atoms): 230 to 426 s each on 16 vCPUs (AMD EPYC, Intel Xeon).", "r²SCAN+rVV10 single point of a slab in our DFT code, 2 runs (144 to 192 atoms): 222 to 341 s each on 16 vCPUs (AMD EPYC, Intel Xeon).", "r²SCAN+rVV10 relaxation of a slab in our DFT code, with no result as it stopped with an error, 2 runs: 1,586 to 2,302 s each on 16 vCPUs (Intel Xeon)."]}